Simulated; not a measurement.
{"series": "Selective deposition: HfCl₄ [hafnium tetrachloride] on a layer of thiophene on each surface", "what_changes": "the surface", "about": "These values are gathered from the members' own records, and the series may have further members that aren't given here. A pair of members is compared in the methods that have both. The methods disagree on it if two put it in opposite orders, each by more than any stated margin, and it's otherwise too close to tell if one is within that margin. Signs are counted likewise. A percentage is null where the mean size is within the margin. Agreement between methods doesn't show that they're right.", "quantities": [{"quantity": "the whole precursor's adsorption energy on the full layer, in eV", "methods_and_checks": ["Plane-wave PAW DFT on slabs in the DFT code. Learned potentials proposed the structures, r²SCAN+rVV10 converged them, and any other method is a single point on those. Energies have no zero-point terms. Each member has the fastest of its searched reactions, by transition-state theory at 250 °C and 10 Pa, so the sort can change along the series. A product can fall back until its by-product leaves, or until a further step uses it up, which is assumed to take a second. An H atom that splits off an arriving molecule on a metal is assumed not to return. The layer is one packing in a small periodic cell, on an ideal slab, and a missing molecule repeats in every cell. A real layer has a range of gaps, and boundaries and dirt, and can spread aside to make room. A co-reactant can also change it, as by hydrolysing a silane's remaining ligands. So these numbers don't say whether a real film grows. No barrier in a layer has been checked against a measurement. Forty cases on layers were searched again, from another seed and with twice the effort. In r²SCAN+rVV10, 76 bound states moved by 0.06 eV on average (5% of the binding), and three were lower by 0.2 to 0.9 eV. 126 reactions' tops moved by 0.15 eV (13% of their mean distance from the gas's level): 12 were lower by 0.2 to 1.3 eV, and 14 higher by 0.2 to 1.0. So the fastest rate at 250 °C moved over a hundredfold on 17 of 75 faces. Both searches share their potentials and their rules for sites, and can miss the same path. These are calculated steps on ideal slabs, and no forecast of whether or where a film grows, even where the methods agree. A rule that we built on such steps called 22 of 50 published cases of selective deposition rightly (44%), where always saying “no selectivity” gets 25."], "members": [{"member": "bare Cu(111)", "r²SCAN+rVV10": -0.55, "rev-vdW-DF2": -0.34, "optB88-vdW": -0.5}, {"member": "bare Ru(0001)", "r²SCAN+rVV10": -1.11, "rev-vdW-DF2": -0.83, "optB88-vdW": -0.96}, {"member": "bare W(110)", "r²SCAN+rVV10": -0.8, "rev-vdW-DF2": -0.64, "optB88-vdW": -0.85}], "agreement": {"margin": 0.1, "all methods": {"on_each_member's_sign": {"agree": 3, "disagree": 0}, "on_each_pair's_order": {"agree": 3, "disagree": 0}}, "rev-vdW-DF2 against r²SCAN+rVV10": {"on_each_member's_sign": {"agree": 3, "disagree": 0}, "on_each_pair's_order": {"agree": 3, "disagree": 0}, "mean_difference": 0.217, "mean_absolute_difference_as_percent_of_the_mean_size": 26.4, "mean_absolute_difference_in_changes_between_members_as_percent_of_their_mean_size": 21.4}, "optB88-vdW against r²SCAN+rVV10": {"on_each_member's_sign": {"agree": 3, "disagree": 0}, "on_each_pair's_order": {"agree": 3, "disagree": 0}, "mean_difference": 0.05, "mean_absolute_difference_as_percent_of_the_mean_size": 10.2, "mean_absolute_difference_in_changes_between_members_as_percent_of_their_mean_size": 35.7}}}, {"quantity": "the energy of the fastest reaction's top on the full layer, from the reactants, in eV", "methods_and_checks": ["Plane-wave PAW DFT on slabs in the DFT code. Learned potentials proposed the structures, r²SCAN+rVV10 converged them, and any other method is a single point on those. Energies have no zero-point terms. Each member has the fastest of its searched reactions, by transition-state theory at 250 °C and 10 Pa, so the sort can change along the series. A product can fall back until its by-product leaves, or until a further step uses it up, which is assumed to take a second. An H atom that splits off an arriving molecule on a metal is assumed not to return. The layer is one packing in a small periodic cell, on an ideal slab, and a missing molecule repeats in every cell. A real layer has a range of gaps, and boundaries and dirt, and can spread aside to make room. A co-reactant can also change it, as by hydrolysing a silane's remaining ligands. So these numbers don't say whether a real film grows. No barrier in a layer has been checked against a measurement. Forty cases on layers were searched again, from another seed and with twice the effort. In r²SCAN+rVV10, 76 bound states moved by 0.06 eV on average (5% of the binding), and three were lower by 0.2 to 0.9 eV. 126 reactions' tops moved by 0.15 eV (13% of their mean distance from the gas's level): 12 were lower by 0.2 to 1.3 eV, and 14 higher by 0.2 to 1.0. So the fastest rate at 250 °C moved over a hundredfold on 17 of 75 faces. Both searches share their potentials and their rules for sites, and can miss the same path. These are calculated steps on ideal slabs, and no forecast of whether or where a film grows, even where the methods agree. A rule that we built on such steps called 22 of 50 published cases of selective deposition rightly (44%), where always saying “no selectivity” gets 25."], "members": [{"member": "bare Cu(111)", "note": "HfCl₄ → HfCl₃* + Cl*. Somewhere on its path inhibitors have moved across the face, with no barrier calculated for that.", "r²SCAN+rVV10": 0.7, "rev-vdW-DF2": 0.93, "optB88-vdW": 0.74}, {"member": "bare Ru(0001)", "note": "HfCl₄ → HfCl₃* + Cl*.", "r²SCAN+rVV10": -0.99, "rev-vdW-DF2": -0.68, "optB88-vdW": -0.66}, {"member": "bare W(110)", "note": "HfCl₄ → HfCl₃* + Cl*. Its top is a constrained structure, and no saddle.", "r²SCAN+rVV10": -0.53, "rev-vdW-DF2": -0.37, "optB88-vdW": -0.44}], "agreement": {"margin": 0.1, "all methods": {"on_each_member's_sign": {"agree": 3, "disagree": 0}, "on_each_pair's_order": {"agree": 3, "disagree": 0}}, "rev-vdW-DF2 against r²SCAN+rVV10": {"on_each_member's_sign": {"agree": 3, "disagree": 0}, "on_each_pair's_order": {"agree": 3, "disagree": 0}, "mean_difference": 0.233, "mean_absolute_difference_as_percent_of_the_mean_size": 31.5, "mean_absolute_difference_in_changes_between_members_as_percent_of_their_mean_size": 8.9}, "optB88-vdW against r²SCAN+rVV10": {"on_each_member's_sign": {"agree": 3, "disagree": 0}, "on_each_pair's_order": {"agree": 3, "disagree": 0}, "mean_difference": 0.153, "mean_absolute_difference_as_percent_of_the_mean_size": 20.7, "mean_absolute_difference_in_changes_between_members_as_percent_of_their_mean_size": 17.2}}}, {"quantity": "the whole precursor's adsorption energy on the layer with one molecule missing, in eV", "methods_and_checks": ["Plane-wave PAW DFT on slabs in the DFT code. Learned potentials proposed the structures, r²SCAN+rVV10 converged them, and any other method is a single point on those. Energies have no zero-point terms. Each member has the fastest of its searched reactions, by transition-state theory at 250 °C and 10 Pa, so the sort can change along the series. A product can fall back until its by-product leaves, or until a further step uses it up, which is assumed to take a second. An H atom that splits off an arriving molecule on a metal is assumed not to return. The layer is one packing in a small periodic cell, on an ideal slab, and a missing molecule repeats in every cell. A real layer has a range of gaps, and boundaries and dirt, and can spread aside to make room. A co-reactant can also change it, as by hydrolysing a silane's remaining ligands. So these numbers don't say whether a real film grows. No barrier in a layer has been checked against a measurement. Forty cases on layers were searched again, from another seed and with twice the effort. In r²SCAN+rVV10, 76 bound states moved by 0.06 eV on average (5% of the binding), and three were lower by 0.2 to 0.9 eV. 126 reactions' tops moved by 0.15 eV (13% of their mean distance from the gas's level): 12 were lower by 0.2 to 1.3 eV, and 14 higher by 0.2 to 1.0. So the fastest rate at 250 °C moved over a hundredfold on 17 of 75 faces. Both searches share their potentials and their rules for sites, and can miss the same path. These are calculated steps on ideal slabs, and no forecast of whether or where a film grows, even where the methods agree. A rule that we built on such steps called 22 of 50 published cases of selective deposition rightly (44%), where always saying “no selectivity” gets 25."], "members": [{"member": "bare Cu(111)", "r²SCAN+rVV10": -0.61, "rev-vdW-DF2": -0.3, "optB88-vdW": -0.43}, {"member": "bare Ru(0001)", "r²SCAN+rVV10": -1.83, "rev-vdW-DF2": -1.43, "optB88-vdW": -1.41}, {"member": "bare W(110)", "r²SCAN+rVV10": -2.65, "rev-vdW-DF2": -2.31, "optB88-vdW": -2.29}], "agreement": {"margin": 0.1, "all methods": {"on_each_member's_sign": {"agree": 3, "disagree": 0}, "on_each_pair's_order": {"agree": 3, "disagree": 0}}, "rev-vdW-DF2 against r²SCAN+rVV10": {"on_each_member's_sign": {"agree": 3, "disagree": 0}, "on_each_pair's_order": {"agree": 3, "disagree": 0}, "mean_difference": 0.35, "mean_absolute_difference_as_percent_of_the_mean_size": 20.6, "mean_absolute_difference_in_changes_between_members_as_percent_of_their_mean_size": 4.4}, "optB88-vdW against r²SCAN+rVV10": {"on_each_member's_sign": {"agree": 3, "disagree": 0}, "on_each_pair's_order": {"agree": 3, "disagree": 0}, "mean_difference": 0.32, "mean_absolute_difference_as_percent_of_the_mean_size": 18.9, "mean_absolute_difference_in_changes_between_members_as_percent_of_their_mean_size": 11.8}}}]}